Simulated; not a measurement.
{"material": "Pm-3m VRh₃(100) on Pnma Cd₂GeAs₄(001)", "family": "metals on semiconductors and insulators", "design": {"substrate": "Cd2GeAs4", "film": "VRh3", "fit": 1}, "method": "One abrupt interface between two stoichiometric slabs in vacuum, at 0 K, with the film strained to the substrate. Indices are on the axes of each space group's standard setting. Each crystal was relaxed beforehand in r²SCAN+rVV10 in VASP. The learned potential PET-MAD ranked its faces and endings, and with D3 chose the arrangement, and but for magnetic metals and some other magnets set the film's thinning and inner displacements and each slab's far face, which DFT holds as they are. r²SCAN+rVV10 in our DFT code (PAW, 480 eV, dipole correction) relaxed up to 6 Å on each side of the interface, and the same atoms of each slab alone, for up to three pairs of endings. The values are those of the pair with the highest work of separation less the cost of its two cuts, which is the potential's less what the bare slabs gain in DFT. Band edges are those of the unstrained bulk crystals in HSE06, plus any spin–orbit shift, lined up by the atoms' potentials in each slab's middle, and followed to the interface along any field there. The spin–orbit shifts of Cd₂GeAs₄ are from r²SCAN in VASP.", "check_against_measurements": {"summary": "The barriers were compared with published measurements on 249 pairs, whatever face was measured and with a pair's two barriers related by its measured gap, and were 0.45 eV off for electrons and 0.53 for holes (root mean square), with the largest misses on wide gaps. Their differences between two substrates under one metal beat predicting none, though for electrons only narrowly without the gaps of over 5 eV, but those between two metals on one substrate didn't: they were 0.44 eV off against 0.38, though 70% of those measured at 0.2 eV or more had the right sign. The works were compared with those of 62 pairs, mostly from liquid drops on ceramics or glass and then raised by 28% (the median by which the solid metals' calculated surface energies exceed their liquids' measured surface tensions), and were 0.76 J/m² too high on average, most of all on nitrides, SiC and diamond, and their differences were worse than predicting none (1.04 against 0.54 J/m²). The dipole is unchecked. Where two metals' barriers were calculated to differ by 0.65 eV or more, the measured difference was typically a third of that, so a ranking of metals is the calculation's, and may not hold in real contacts. The 25 electron barriers that were calculated at 0.6 eV or less, with 1.5 eV or more for holes, were 0.5 eV too low on average. About a fifth of the library was added after this comparison: most of its magnets, ordered alloys and semimetals, every crystal of over 24 atoms, and those with Pr, Nd or a noble gas. Eleven electron barriers with those metals, seven of them Cr's, were then 0.77 eV off, or 0.43 without Cr on BN, which was 2.2 eV too low. Three more were stopped unfinished.", "properties": {"electron barrier": {"bar": "missed, with an error in a change of substrate of 0.63 eV, against a bar of 0.40 and 1.31 for predicting no change", "least_change_taken_as_resolved": "0.65 eV"}, "hole barrier": {"bar": "missed, with an error in a change of substrate of 0.80 eV, against a bar of 0.40 and 1.71 for predicting no change", "least_change_taken_as_resolved": "0.8 eV"}}, "failed": {"a barrier's change between two metals on one substrate": "an error of 0.44 eV, against a bar of 0.40 and 0.38 for predicting no change", "work of separation": "an error in a change of 1.04 J/m², against a bar of 0.45 and 0.54 for predicting no change"}}, "known_limit": "Against measurements of liquid metals on crystals with a gap, this method's works of separation did worse than predicting no change. They are those of ideal, clean faces, and can be many times the measured ones, above all on diamond, SiC and nitrides.", "warnings": ["Only those faces of Cd₂GeAs₄ that have small cells were tried, so it may have one of lower energy.", "Nothing tests how far the two crystals would react in time, or whether this interface could be grown. Other faces, endings or oxygen contents can give very different values."], "caution": "Some of these results are doubtful; see the notes after them.", "substrate": {"formula": "Cd2GeAs4", "space_group": "Pnma", "lattice_lengths_A": [7.23, 7.416, 12.73], "face": "(001)", "cells_in_the_ending": 1, "outer_planes_before_relaxing": "As₂, Cd₂ at 0.6 Å, GeAs at 1.2 Å, As at 1.7 Å", "on_the_relaxed_bare_face": "each element's outermost atom lies at a depth of 0.0 Å for As, 1.2 Å for Cd and 1.3 Å for Ge", "hse06_gap_eV": 0.73, "r2scan_rvv10_gap_without_spin_orbit_coupling_eV": 0.57, "spin_orbit_coupling_included": true, "bare_ionisation_energy_eV": 4.81, "bare_electron_affinity_eV": 4.08}, "film": {"formula": "VRh3", "space_group": "Pm-3m", "lattice_lengths_A": [3.769, 3.769, 3.769], "face": "(100)", "cells_in_the_ending": 1, "outer_planes_before_relaxing": "VRh, Rh₂ at 1.9 Å", "on_the_relaxed_bare_face": "each element's outermost atom lies at a depth of 0.0 Å for Rh and 0.3 Å for V", "note": "The lattice lengths are the unstrained crystal's, and the bare levels the strained film's.", "bare_work_function_eV": 5.13}, "fit": "4 cells of VRh₃(100) on 1 of Cd₂GeAs₄(001), with [001] along [100], in 53.6 Å² and 120 atoms; the film is strained by −1.6% and −4.1% in the plane and +2.6% along its normal", "values": {"electron_barrier_eV": 0.31, "hole_barrier_eV": 0.42, "work_of_separation_J_per_m2": 2.59, "shortest_distance_across_A": 2.44, "interface_dipole_eV": 0.74}, "standard_errors": {"work_of_separation_J_per_m2": 0.02, "electron_barrier_eV": 0.09, "hole_barrier_eV": 0.09, "interface_dipole_eV": 0.31, "shortest_distance_across_A": 0.01}, "definitions": {"electron_barrier_eV": "The substrate's conduction edge less the Fermi level.", "hole_barrier_eV": "The Fermi level less the substrate's valence edge.", "work_of_separation_J_per_m2": "The energy to part the interface into two relaxed slabs, with the film still strained.", "shortest_distance_across_A": "The shortest distance between an atom of the substrate and one of the film.", "interface_dipole_eV": "How far joining raises the film's levels against the substrate's, from where a common vacuum level puts them.", "standard_errors": "Rough allowances for tied endings, a field in a slab, charge in r²SCAN's bands or a semimetal's gap on the k-mesh. They aren't statistical, and leave out the method's own error."}, "search": ["the learned potential PET-MAD, with D3's dispersion, relaxed 32 placings of 2 pairs of endings, and has a work of separation of 2.67 J/m² for this one", "Cd₂GeAs₄ ends, before relaxing and in one cell of its face, in As₂, Cd₂ at 0.6 Å, GeAs at 1.2 Å, As at 1.7 Å", "VRh₃ ends, before relaxing and in one cell of its face, in VRh, Rh₂ at 1.9 Å"], "other_endings": ["in the same DFT with VRh₃ ending in Rh₂, VRh at 1.9 Å, which ranks 0.06 J/m² behind: electron barrier 0.50 eV, hole barrier 0.24 eV, dipole +0.12 eV and work of separation 2.56 J/m², with a bare work function of 4.69 eV for VRh₃ and Rh–As nearest across (its joined cell's furthest atom, of As, moved 0.58 Å)", "another pair of endings ties with the first, in this ranking or in the potential's alone, so its values could have come first"], "bonding": "shortest distance across 2.44 Å (Rh–As, the film's atom first); contacts within 1.17 times their covalent radii and 0.7 Å of both atoms' shortest: Rh–As 7.5 per nm² at 2.44–2.49 Å, V–As 7.5 per nm² at 2.67–2.71 Å, Rh–Cd 7.5 per nm² at 2.75–2.81 Å, V–Cd 7.5 per nm² at 2.93–3.03 Å", "structure": {"cell_A": [[7.23, 0.0, 0.0], [0.0, 7.416, 0.0], [0.0, 0.0, 53.76]], "symbols": "As As Cd Cd Ge As As As As Ge Cd Cd As As As As Cd Cd Ge As As As As Ge Cd Cd As As As As Cd Cd Ge As As As As Ge Cd Cd As As As As Cd Cd Ge As As As As Ge Cd Cd As As Rh Rh V Rh Rh Rh V Rh Rh Rh V Rh Rh Rh V Rh Rh Rh V Rh Rh Rh V Rh Rh Rh V Rh Rh Rh V Rh Rh Rh V Rh Rh Rh V Rh Rh Rh V Rh Rh Rh V Rh Rh Rh V Rh Rh Rh V Rh Rh Rh V Rh Rh Rh V Rh", "substrate_atoms": 56, "positions_from_the_learned_potential_A": [[0.28, 3.78, 7.41], [0.27, 7.35, 7.41], [2.63, 0.0, 8.55], [2.63, 3.7, 8.56], [6.76, 1.86, 8.72], [6.48, 5.56, 8.76], [4.38, 1.85, 9.29], [2.92, 5.56, 10.46], [0.81, 1.85, 10.84], [0.54, 5.56, 10.87], [4.31, 0.21, 11.49], [4.31, 3.51, 11.49], [6.9, 3.62, 12.06], [6.9, 0.08, 12.07], [3.29, 3.61, 13.95], [3.29, 0.1, 13.95], [0.67, 0.19, 14.52], [0.67, 3.52, 14.52], [4.19, 5.56, 15.12], [4.44, 1.85, 15.19], [6.56, 5.56, 15.66], [0.68, 1.85, 16.69], [2.79, 5.56, 17.15], [3.04, 1.85, 17.23], [6.56, 7.23, 17.83], [6.56, 3.9, 17.83], [3.94, 3.81, 18.4], [3.94, 7.32, 18.4], [0.33, 3.81, 20.31], [0.33, 7.32, 20.31], [2.95, 7.23, 20.88], [2.95, 3.9, 20.88], [6.65, 1.85, 21.49], [6.4, 5.56, 21.56], [4.29, 1.85, 22.03], [2.94, 5.56, 23.05], [0.83, 1.85, 23.52], [0.58, 5.56, 23.59], [4.28, 0.19, 24.19], [4.28, 3.52, 24.19], [6.91, 3.61, 24.77], [6.91, 0.1, 24.77], [3.31, 3.63, 26.67], [3.31, 0.08, 26.67], [0.66, 0.02, 27.21], [0.67, 3.68, 27.21], [4.24, 5.56, 27.85], [4.45, 1.85, 27.92], [6.53, 5.56, 28.57], [0.48, 1.85, 29.16], [2.6, 5.55, 29.65], [2.8, 1.85, 29.74], [6.8, 7.26, 30.74], [6.81, 3.87, 30.74], [3.22, 3.75, 31.26], [3.22, 7.36, 31.26], [5.01, 5.56, 46.33], [3.2, 3.7, 46.35], [3.2, 5.56, 44.57], [5.01, 3.7, 44.5], [5.01, 5.56, 42.57], [3.2, 3.7, 42.58], [3.2, 5.56, 40.67], [5.01, 3.7, 40.67], [5.01, 5.56, 38.74], [3.2, 3.7, 38.74], [3.2, 5.56, 36.9], [5.01, 3.7, 36.81], [5.01, 5.56, 34.86], [3.21, 3.69, 34.86], [3.2, 5.56, 33.17], [5.04, 3.7, 32.87], [1.4, 5.56, 46.33], [6.82, 3.7, 46.35], [6.82, 5.56, 44.57], [1.39, 3.7, 44.5], [1.4, 5.56, 42.57], [6.82, 3.7, 42.58], [6.82, 5.56, 40.67], [1.4, 3.7, 40.67], [1.4, 5.56, 38.74], [6.82, 3.7, 38.74], [6.82, 5.56, 36.89], [1.39, 3.7, 36.81], [1.39, 5.56, 34.89], [6.82, 3.7, 34.86], [6.82, 5.56, 33.1], [1.38, 3.71, 32.91], [5.01, 1.85, 46.33], [3.2, 7.41, 46.35], [3.2, 1.85, 44.57], [5.01, 7.41, 44.5], [5.01, 1.85, 42.57], [3.2, 7.41, 42.58], [3.2, 1.85, 40.67], [5.01, 7.41, 40.67], [5.01, 1.85, 38.74], [3.2, 7.41, 38.74], [3.2, 1.85, 36.89], [5.01, 7.41, 36.81], [5.03, 1.85, 34.85], [3.21, 0.0, 34.87], [3.19, 1.85, 33.16], [5.04, 7.41, 32.87], [1.4, 1.85, 46.33], [6.82, 7.41, 46.35], [6.82, 1.85, 44.57], [1.39, 7.41, 44.5], [1.4, 1.85, 42.57], [6.82, 7.41, 42.58], [6.82, 1.85, 40.67], [1.4, 7.41, 40.67], [1.4, 1.85, 38.74], [6.82, 7.41, 38.74], [6.82, 1.85, 36.9], [1.39, 7.41, 36.81], [1.38, 1.85, 34.87], [6.81, 7.41, 34.85], [6.83, 1.85, 33.05], [1.38, 7.41, 32.91]], "relaxed_positions_A": [[0.28, 3.78, 7.41], [0.27, 7.35, 7.41], [2.63, 0.0, 8.55], [2.63, 3.7, 8.56], [6.76, 1.86, 8.72], [6.48, 5.56, 8.76], [4.38, 1.85, 9.29], [2.92, 5.56, 10.46], [0.81, 1.85, 10.84], [0.54, 5.56, 10.87], [4.31, 0.21, 11.49], [4.31, 3.51, 11.49], [6.9, 3.62, 12.06], [6.9, 0.08, 12.07], [3.29, 3.61, 13.95], [3.29, 0.1, 13.95], [0.67, 0.19, 14.52], [0.67, 3.52, 14.52], [4.19, 5.56, 15.12], [4.44, 1.85, 15.19], [6.56, 5.56, 15.66], [0.68, 1.85, 16.69], [2.79, 5.56, 17.15], [3.04, 1.85, 17.23], [6.56, 7.23, 17.83], [6.56, 3.9, 17.83], [3.94, 3.81, 18.4], [3.94, 7.32, 18.4], [0.33, 3.81, 20.31], [0.33, 7.32, 20.31], [2.95, 7.23, 20.88], [2.95, 3.9, 20.88], [6.65, 1.85, 21.49], [6.4, 5.56, 21.56], [4.29, 1.85, 22.03], [2.94, 5.56, 23.05], [0.83, 1.85, 23.52], [0.58, 5.56, 23.59], [4.28, 0.19, 24.19], [4.28, 3.52, 24.19], [6.91, 3.61, 24.77], [6.91, 0.1, 24.77], [3.32, 3.64, 26.67], [3.32, 0.06, 26.67], [0.68, 0.0, 27.22], [0.68, 3.7, 27.22], [4.25, 5.56, 27.9], [4.42, 1.85, 27.93], [6.54, 5.56, 28.63], [0.43, 1.85, 29.14], [2.58, 5.56, 29.69], [2.75, 1.85, 29.73], [6.79, 7.28, 30.8], [6.79, 3.84, 30.8], [3.23, 3.73, 31.26], [3.23, 7.39, 31.26], [5.02, 5.56, 46.38], [3.21, 3.71, 46.41], [3.21, 5.56, 44.63], [5.01, 3.7, 44.55], [5.02, 5.56, 42.62], [3.21, 3.7, 42.63], [3.21, 5.56, 40.73], [5.02, 3.7, 40.73], [5.02, 5.56, 38.8], [3.21, 3.7, 38.8], [3.21, 5.56, 36.96], [5.01, 3.7, 36.85], [5.02, 5.56, 34.89], [3.21, 3.7, 34.89], [3.2, 5.56, 33.21], [5.03, 3.69, 32.91], [1.4, 5.56, 46.38], [6.82, 3.71, 46.41], [6.82, 5.56, 44.63], [1.4, 3.7, 44.55], [1.4, 5.56, 42.62], [6.82, 3.7, 42.63], [6.82, 5.56, 40.73], [1.4, 3.7, 40.73], [1.4, 5.56, 38.8], [6.82, 3.7, 38.8], [6.82, 5.56, 36.95], [1.4, 3.7, 36.85], [1.4, 5.56, 34.91], [6.82, 3.7, 34.88], [6.83, 5.56, 33.16], [1.39, 3.72, 32.93], [5.02, 1.85, 46.38], [3.21, 7.41, 46.41], [3.21, 1.85, 44.63], [5.01, 7.41, 44.55], [5.02, 1.85, 42.62], [3.21, 7.41, 42.63], [3.21, 1.85, 40.73], [5.02, 7.41, 40.73], [5.02, 1.85, 38.8], [3.21, 7.41, 38.8], [3.21, 1.85, 36.95], [5.01, 7.41, 36.85], [5.03, 1.85, 34.89], [3.21, -0.0, 34.89], [3.19, 1.85, 33.21], [5.03, 7.42, 32.91], [1.4, 1.85, 46.38], [6.82, 7.41, 46.41], [6.82, 1.85, 44.63], [1.4, 7.41, 44.55], [1.4, 1.85, 42.62], [6.82, 7.41, 42.63], [6.82, 1.85, 40.73], [1.4, 7.41, 40.73], [1.4, 1.85, 38.8], [6.82, 7.41, 38.8], [6.82, 1.85, 36.96], [1.4, 7.42, 36.85], [1.39, 1.85, 34.89], [6.82, 7.42, 34.88], [6.84, 1.85, 33.09], [1.39, 7.39, 32.93]], "largest_force_eV_per_A": 0.017}, "notes_on_the_results": {"warnings": ["The comparison with measurements had no search of the whole zone, and took every spin–orbit shift from r²SCAN, so it doesn't test how the edges of Cd₂GeAs₄ are found here."]}, "run_times": ["structure search with the learned potential PET-MAD and D3 (120 atoms): 161 s on 16 vCPUs (Intel Xeon).", "r²SCAN+rVV10 potentials and edges of a bulk crystal in our DFT code (28 atoms): 20 s on 16 vCPUs (AMD EPYC).", "HSE06 band edges of a bulk crystal in our DFT code (28 atoms): 53 s on 60 vCPUs (AMD EPYC).", "r²SCAN+rVV10 relaxation of a slab in our DFT code, 5 runs (56 to 120 atoms): 75 to 247 s each on 16 vCPUs (AMD EPYC, Intel Xeon).", "r²SCAN+rVV10 single point of a slab in our DFT code, 2 runs (120 atoms): 235 to 341 s each on 60 vCPUs (Intel Xeon).", "r²SCAN+rVV10 single point of a slab in our DFT code, 3 runs (56 to 64 atoms): 54 to 142 s each on 16 vCPUs (Intel Xeon).", "HSE06 band edges of Cd₂GeAs₄, at listed points and over the zone, in our DFT code (28 atoms): 30 s on 16 vCPUs (AMD EPYC)."]}